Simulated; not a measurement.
{"formula": "Ag3Mg2(PO4)3", "space_group": "C2/c", "property": "magnetic ground state among collinear orders", "method": {"name": "r²SCAN", "program": "dft", "known_error": "On insulators without a U in our tests, it told rightly whether a magnet has a net moment or is an antiferromagnet in 124 of 135, missed measured ordered moments by 0.4 μB on average, and gave an order to 9 of 22 that really have none. Its competing phases and elements may have used any of our builds. Put on one zero, their energies agreed within 0.13 meV per atom in nine of ten, but about one magnetic run in fifty ended in another state."}, "notes": ["The moments are spins alone, and a site's is that within a sphere whose radius is about 0.4 of its atom's shortest bond.", "A label such as Ag1 counts that element's sites, in the structure's order."], "caution": "Some of these results are doubtful; see the notes after them.", "values": {"magnetic_order": "ferrimagnetic", "kind_of_order_is_decided_in_this_method": true, "net_moment_μB_per_formula_unit": 0.0, "site_moments_μB": {"Ag1": 0.41, "Ag2": -0.4, "O1": -0.09, "O2": 0.06, "O3": 0.08, "O5": -0.04}, "list_of_orders": [{"order": "spins opposed in none of the Ag1–Ag1 pairs at 3.24 Å, none of the Ag1–Ag2 pairs at 3.65 Å and all of the Ag2–Ag2 pairs at 5.59 Å", "energy_meV_per_magnetic_atom": -13.6}, {"order": "spins opposed in all of the Ag1–Ag1 pairs at 3.24 Å, half of the Ag1–Ag2 pairs at 3.65 Å and half of the Ag2–Ag2 pairs at 5.59 Å", "energy_meV_per_magnetic_atom": -12.8}, {"order": "the ground state's order (spins opposed in none of the Ag1–Ag1 pairs at 3.24 Å, all of the Ag1–Ag2 pairs at 3.65 Å and none of the Ag2–Ag2 pairs at 5.59 Å)", "energy_meV_per_magnetic_atom": -12.4}, {"order": "parallel spins", "energy_meV_per_magnetic_atom": 0}]}, "structure": {"cell": {"a": 12.396, "b": 12.598, "c": 6.468, "beta": 115.87}, "sites": [["Ag", "4a", 0, 0, 0], ["Ag", "4e", 0, 0.2661, 0.25], ["Ag", "4e", 0, 0.5132, 0.25], ["Mg", "8f", 0.2257, 0.3408, 0.1382], ["P", "4e", 0, 0.7874, 0.25], ["P", "8f", 0.2401, 0.395, 0.6426], ["O", "8f", 0.0502, 0.2858, 0.964], ["O", "8f", 0.0932, 0.1388, 0.7264], ["O", "8f", 0.1243, 0.0888, 0.2911], ["O", "8f", 0.1752, 0.4976, 0.1134], ["O", "8f", 0.1855, 0.3374, 0.4093], ["O", "8f", 0.2256, 0.3255, 0.8232]], "relaxed_in": "r²SCAN", "starting_structure": "a guess, made by putting other elements into another crystal's structure, and relaxing or resizing it with learned potentials"}, "ground_state": {"method": "r²SCAN", "program": "dft", "energy_above_hull_meV_per_atom": 3}, "notes_on_the_results": {"notes": ["By their coarse meshes of k-points, the list's energies can be several meV off.", "Its opposed Ag moments are equal, as in an antiferromagnet, and it counts as ferrimagnetic only because no symmetry relates their sites. Spins are parallel out to 3.23 Å, and opposed in all of the Ag1–Ag2 pairs at 3.72 Å.", "This is the lowest state found from 14 collinear starts. The list's distances and energies, per magnetic atom, are from rougher runs with fewer k-points, on the structure relaxed from parallel spins. With the two compared states relaxed and with the full k-points, this state lies 16.9 meV per magnetic atom below parallel spins. The order that is lowest in the list has no final run to set against this one, so the pattern of the opposed spins is in doubt. The list leaves out further states, from −9.4 up. The atoms that count as magnetic here are 2/3 of the Ag.", "Without a U, the gap in r²SCAN of a compound with moments on an open d shell can be several times too narrow."]}}